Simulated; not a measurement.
{"series": "Wet etching by HF with H₃PO₄, with 3 further water molecules: SiF₃ bound to N", "what_changes": "the group that leaves", "about": "These values are gathered from the members' own records, and the series may have further members that aren't given here. A pair of members is compared in the methods that have both. The methods disagree on it if two put it in opposite orders, each by more than any stated margin, and it's otherwise too close to tell if one is within that margin. Signs are counted likewise. A percentage is null where the mean size is within the margin. Agreement between methods doesn't show that they're right.", "quantities": [{"quantity": "the free-energy barrier at 25 °C, in kJ/mol, as the largest rise from the separate reactants, their complex or an intermediate", "methods_and_checks": ["Each cluster is a free molecule, whose name gives the bond that breaks after a dash, or as atoms 1 and 2 of its SMILES, and one step's rate isn't a film's etch rate. The functionals' values are def2-TZVPD single points by PySCF 2.15.1, in SMD water unless another continuum is named, on B3LYP-D4's structures, which a learned potential proposed, and with B3LYP-D4's vibrations. Any CCSD(T) is Psi4 1.11's DLPNO, with MP2's correction to the basis limit and ωB97M-V's solvation. The separate reactants are the cluster alone, and the etchant with its waters, each at 1 mol/L but for water, which is pure. Every method's barrier is along the path whose top is the lowest found by ωB97M-V, though it may start from a minimum beside that path, and every method's highest free energy is on that same path, which needn't be the lowest by the other methods. These calculations missed their check against measurements. ωB97M-V's barriers are 13 kJ/mol (17%) off on average for molecules in water, and order 49 of 53 clearly different pairs rightly, but its differences are about as far off as the measured ones are large. Against films' etch rates it's 27 kJ/mol (30%) off for Si, Ge and their compounds, and 44 (54%) too low for metals' oxides. It orders only 24 of 35 clear pairs of films rightly, and wrongly makes nitride faster than silica in dilute HF, and Ge slower than Si in H₂O₂.", "The etchant's parts start together, and the cost of bringing them together from a dilute bath is left out."], "members": [{"member": "SiF₃–NHSiH₃", "note": "Associative. Its zero leaves out the coming together of HF and H₃PO₄ from a dilute bath, whose free energy is +3 kJ/mol by ωB97M-V at 1 mol/L, from three waters round each. Its record lists a doubt.", "ωB97M-V": 54.6, "PBE0-D3(BJ)": 52.1, "r²SCAN-D4": 51.1, "LC-ωPBE-D3(BJ)": 58.9, "ωB97M-V in C-PCM": 56.7}, {"member": "SiF₃–N(SiH₃)₂", "note": "Associative. Its zero leaves out the coming together of HF and H₃PO₄ from a dilute bath, whose free energy is +3 kJ/mol by ωB97M-V at 1 mol/L, from three waters round each. Its record lists a doubt.", "PBE0-D3(BJ)": 36.3, "r²SCAN-D4": 30.4, "LC-ωPBE-D3(BJ)": 33.5, "ωB97M-V in C-PCM": 43.0}]}, {"quantity": "the path's highest free energy above the separate reactants at 25 °C, in kJ/mol", "methods_and_checks": ["Each cluster is a free molecule, whose name gives the bond that breaks after a dash, or as atoms 1 and 2 of its SMILES, and one step's rate isn't a film's etch rate. The functionals' values are def2-TZVPD single points by PySCF 2.15.1, in SMD water unless another continuum is named, on B3LYP-D4's structures, which a learned potential proposed, and with B3LYP-D4's vibrations. Any CCSD(T) is Psi4 1.11's DLPNO, with MP2's correction to the basis limit and ωB97M-V's solvation. The separate reactants are the cluster alone, and the etchant with its waters, each at 1 mol/L but for water, which is pure. Every method's barrier is along the path whose top is the lowest found by ωB97M-V, though it may start from a minimum beside that path, and every method's highest free energy is on that same path, which needn't be the lowest by the other methods. These calculations missed their check against measurements. ωB97M-V's barriers are 13 kJ/mol (17%) off on average for molecules in water, and order 49 of 53 clearly different pairs rightly, but its differences are about as far off as the measured ones are large. Against films' etch rates it's 27 kJ/mol (30%) off for Si, Ge and their compounds, and 44 (54%) too low for metals' oxides. It orders only 24 of 35 clear pairs of films rightly, and wrongly makes nitride faster than silica in dilute HF, and Ge slower than Si in H₂O₂.", "The etchant's parts start together, and the cost of bringing them together from a dilute bath is left out."], "members": [{"member": "SiF₃–NHSiH₃", "ωB97M-V": 34.3, "r²SCAN-D4": 22.7, "LC-ωPBE-D3(BJ)": 31.3}, {"member": "SiF₃–N(SiH₃)₂", "PBE0-D3(BJ)": 36.3, "r²SCAN-D4": 30.4, "LC-ωPBE-D3(BJ)": 33.5, "ωB97M-V in C-PCM": 43.0}]}]}